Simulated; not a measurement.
{"formula": "La6ZnGe2S14", "space_group": "P3", "property": "band gap", "method": {"name": "HSE06, without phonons or spin–orbit coupling, but for the values that name the coupling", "program": "dft", "known_error": "In our tests on 150 semiconductors to which it gave 1 to 4 eV, HSE06 missed the measured gap by 0.3 eV on average, and was up to about 1 eV too narrow in ionic ones."}, "notes": ["HSE06's band edges were sought on its k-mesh, at points where the ground state's bands lie at or near their edges, and where its own levels pointed to a narrower gap. So a place that symmetry doesn't fix is usually taken from those bands, and is only rough.", "Coordinates of k are in the reciprocal axes of the conventional cell."], "values": {"band_gap_eV": 2.85, "gap_type": "indirect", "valence_top_at": "Γ", "conduction_bottom_at": "near k = (0.31, 0.31, 0)", "least_direct_gap_eV": 3.0, "least_direct_gap_at": "M", "band_gap_with_spin_orbit_eV": 2.83}, "structure": {"cell": {"a": 10.365, "c": 5.853}, "sites": [["La", "3d", 0.125, 0.3547, 0], ["La", "3d", 0.357, 0.2301, 0.4952], ["Zn", "1a", 0, 0, 0.7433], ["Ge", "1b", "1/3", "2/3", 0.4188], ["Ge", "1c", "2/3", "1/3", 0.91], ["S", "1b", "1/3", "2/3", 0.7905], ["S", "1c", "2/3", "1/3", 0.2827], ["S", "3d", 0.0868, 0.2418, 0.5277], ["S", "3d", 0.1082, 0.5868, 0.2696], ["S", "3d", 0.2442, 0.159, 1.0015], ["S", "3d", 0.522, 0.1077, 0.7632]], "relaxed_in": "r²SCAN", "starting_structure": "a guess, made by putting other elements into another crystal's structure, and relaxing or resizing it with learned potentials"}, "ground_state": {"method": "r²SCAN", "program": "dft", "energy_above_hull_meV_per_atom": 0, "band_gap_eV": 2.33, "magnetic_order": "none"}, "notes_on_the_results": {"notes": ["The gap with spin–orbit coupling is HSE06's, less the 0.02 eV that the coupling takes from the gap in r²SCAN on this structure."]}, "run_times": {"this_property": ["HSE06 single point with band energies (23 atoms, 24 k-points, bands at 3 k-points): 87 s on 16 vCPUs (AMD EPYC).", "r²SCAN+SOC single point with band energies (23 atoms, 24 k-points, with a search for the band edges over many further k-points): 1.9 min on 16 vCPUs (AMD EPYC).", "Together these used 53 vCPU-minutes.", "Of these, the runs added for a study of the band edges with spin–orbit coupling (methods run: r²SCAN+SOC) used 30 vCPU-minutes.", "A calculation may also rest on runs that weren't added for it."]}}